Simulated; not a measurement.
{"series": "Adsorption of CF3 on α-Al₂O₃(0001)", "what_changes": "how the surface is ended", "about": "These values are gathered from the members' own records, and the series may have further members that aren't given here. A pair of members is compared in the methods that have both. The methods disagree on it if two put it in opposite orders, each by more than any stated margin, and it's otherwise too close to tell if one is within that margin. Signs are counted likewise. A percentage is null where the mean size is within the margin. Agreement between methods doesn't show that they're right.", "quantities": [{"quantity": "adsorption energy, in eV", "methods_and_checks": ["Plane-wave PAW DFT, with one adsorbate in a periodic slab's cell. A learned potential proposed the poses, r²SCAN+rVV10 relaxed the best, and the other functionals took its lowest structure, which they relaxed again on metals and left as it was elsewhere, so another form may be lower in them. Each value is for the lowest structure found in which the adsorbate stays whole, counted from the clean slab and the free adsorbate, and is negative for binding. A member that reacted in every start, or in effect in its lowest structure, is missing. Reactions weren't searched for and no barrier was calculated, so a member with no remark on a lower product may be only metastable too. Members can also differ in their cell, as each one's coverage shows, and unlike surfaces in their slab's thickness and in how fully they're ended."], "members": [{"member": "bare α-Al₂O₃(0001)", "note": "0.7 per nm²; F bonded to the surface's Al at 2.05 Å; its class is unchecked against measurements", "r²SCAN+rVV10": -0.45, "rev-vdW-DF2": -0.31, "RPBE-D3": -0.22, "HSE06-D3": -0.34, "ωB97M-V": -0.41}, {"member": "fluorinated α-Al₂O₃(0001), with 15.3 bridging F per nm²", "note": "0.7 per nm²; no bond to the surface; its class is unchecked against measurements", "r²SCAN+rVV10": -0.21, "rev-vdW-DF2": -0.14, "RPBE-D3": -0.12, "HSE06-D3": -0.15, "ωB97M-V": -0.19}, {"member": "hydroxylated α-Al₂O₃(0001), with 15.3 bridging OH per nm²", "note": "0.7 per nm²; no bond to the surface; its class is unchecked against measurements", "r²SCAN+rVV10": -0.32, "rev-vdW-DF2": -0.25, "RPBE-D3": -0.22, "HSE06-D3": -0.25, "ωB97M-V": -0.28}], "agreement": {"margin": 0.05, "all methods": {"on_each_member's_sign": {"agree": 3, "disagree": 0}, "on_each_pair's_order": {"agree": 2, "disagree": 0, "too_close_to_tell": 1}}, "rev-vdW-DF2 against r²SCAN+rVV10": {"on_each_member's_sign": {"agree": 3, "disagree": 0}, "on_each_pair's_order": {"agree": 3, "disagree": 0}, "mean_difference": 0.0933, "mean_absolute_difference_as_percent_of_the_mean_size": 28.6, "mean_absolute_difference_in_changes_between_members_as_percent_of_their_mean_size": 29.2}, "RPBE-D3 against r²SCAN+rVV10": {"on_each_member's_sign": {"agree": 3, "disagree": 0}, "on_each_pair's_order": {"agree": 2, "disagree": 0, "too_close_to_tell": 1}, "mean_difference": 0.14, "mean_absolute_difference_as_percent_of_the_mean_size": 42.9, "mean_absolute_difference_in_changes_between_members_as_percent_of_their_mean_size": 58.3}, "HSE06-D3 against r²SCAN+rVV10": {"on_each_member's_sign": {"agree": 3, "disagree": 0}, "on_each_pair's_order": {"agree": 3, "disagree": 0}, "mean_difference": 0.08, "mean_absolute_difference_as_percent_of_the_mean_size": 24.5, "mean_absolute_difference_in_changes_between_members_as_percent_of_their_mean_size": 20.8}, "ωB97M-V against r²SCAN+rVV10": {"on_each_member's_sign": {"agree": 3, "disagree": 0}, "on_each_pair's_order": {"agree": 3, "disagree": 0}, "mean_difference": 0.0333, "mean_absolute_difference_as_percent_of_the_mean_size": 10.2, "mean_absolute_difference_in_changes_between_members_as_percent_of_their_mean_size": 8.3}}}]}